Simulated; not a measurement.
{"material": "I-43d Y₂C₃(100) on I4₁/amd BaCu₂O₂(001)", "family": "metals on semiconductors and insulators", "design": {"substrate": "BaCu2O2", "film": "Y2C3", "fit": 1}, "method": "One abrupt interface between two stoichiometric slabs in vacuum, at 0 K, with the film strained to the substrate. Indices are on the axes of each space group's standard setting. Each crystal was relaxed beforehand in r²SCAN+rVV10 in VASP. The learned potential PET-MAD ranked its faces and endings, and with D3 chose the arrangement, and but for magnetic metals and some other magnets set the film's thinning and inner displacements and each slab's far face, which DFT holds as they are. r²SCAN+rVV10 in our DFT code (PAW, 480 eV, dipole correction) relaxed up to 6 Å on each side of the interface, and the same atoms of each slab alone, for up to three pairs of endings. The values are those of the pair with the highest work of separation less the cost of its two cuts, which is the potential's less what the bare slabs gain in DFT. Band edges are those of the unstrained bulk crystals in HSE06, plus any spin–orbit shift from r²SCAN in VASP, lined up by the atoms' potentials in each slab's middle, and followed to the interface along any field there.", "check_against_measurements": {"summary": "The barriers were compared with published measurements on 249 pairs, whatever face was measured and with a pair's two barriers related by its measured gap, and were 0.45 eV off for electrons and 0.53 for holes (root mean square), with the largest misses on wide gaps. Their differences between two substrates under one metal beat predicting none, though for electrons only narrowly without the gaps of over 5 eV, but those between two metals on one substrate didn't: they were 0.44 eV off against 0.38, though 70% of those measured at 0.2 eV or more had the right sign. The works were compared with those of 62 pairs, mostly from liquid drops on ceramics or glass and then raised by 28% (the median by which the solid metals' calculated surface energies exceed their liquids' measured surface tensions), and were 0.76 J/m² too high on average, most of all on nitrides, SiC and diamond, and their differences were worse than predicting none (1.04 against 0.54 J/m²). The dipole is unchecked. Where two metals' barriers were calculated to differ by 0.65 eV or more, the measured difference was typically a third of that, so a ranking of metals is the calculation's, and may not hold in real contacts. The 25 electron barriers that were calculated at 0.6 eV or less, with 1.5 eV or more for holes, were 0.5 eV too low on average. About a fifth of the library was added after this comparison: most of its magnets, ordered alloys and semimetals, every crystal of over 24 atoms, and those with Pr, Nd or a noble gas. Eleven electron barriers with those metals, seven of them Cr's, were then 0.77 eV off, or 0.43 without Cr on BN, which was 2.2 eV too low. Three more were stopped unfinished.", "properties": {"electron barrier": {"bar": "missed, with an error in a change of substrate of 0.63 eV, against a bar of 0.40 and 1.31 for predicting no change", "least_change_taken_as_resolved": "0.65 eV"}, "hole barrier": {"bar": "missed, with an error in a change of substrate of 0.80 eV, against a bar of 0.40 and 1.71 for predicting no change", "least_change_taken_as_resolved": "0.8 eV"}}, "failed": {"a barrier's change between two metals on one substrate": "an error of 0.44 eV, against a bar of 0.40 and 0.38 for predicting no change", "work of separation": "an error in a change of 1.04 J/m², against a bar of 0.45 and 0.54 for predicting no change"}}, "known_limit": "Against measurements of liquid metals on crystals with a gap, this method's works of separation did worse than predicting no change. They are those of ideal, clean faces, and can be many times the measured ones, above all on diamond, SiC and nitrides. Our DFT code often warns that a k-mesh, which is shifted off Γ, lacks the crystal's symmetry. For 107 bulk crystals with that warning, the HSE06 gaps were within 0.1 eV of VASP's. Its effect on the slabs is untested.", "warnings": ["Nothing tests how far the two crystals would react in time, or whether this interface could be grown. Other faces, endings or oxygen contents can give very different values."], "caution": "Some of these results are doubtful; see the notes after them.", "substrate": {"formula": "BaCu2O2", "space_group": "I4_1/amd", "lattice_lengths_A": [5.693, 5.693, 10.027], "face": "(001)", "cells_in_the_ending": 1, "outer_planes_before_relaxing": "Cu, BaO₂ at 1.3 Å, Cu₂ at 2.5 Å (the cut goes through a plane of Cu₂, and leaves it partly filled, with Cu)", "on_the_relaxed_bare_face": "each element's outermost atom lies at a depth of 0.0 Å for Ba, 0.0 Å for O and 0.0 Å for Cu", "hse06_gap_eV": 2.58, "r2scan_rvv10_gap_without_spin_orbit_coupling_eV": 1.58, "spin_orbit_coupling_included": true, "bare_ionisation_energy_eV": 4.2, "bare_electron_affinity_eV": 1.62}, "film": {"formula": "Y2C3", "space_group": "I-43d", "lattice_lengths_A": [8.221, 8.221, 8.221], "face": "(100)", "cells_in_the_ending": 1, "outer_planes_before_relaxing": "Y₂C, Y₂C at 1.3 Å, C₄ at 1.7 Å, Y₂C at 2.1 Å", "on_the_relaxed_bare_face": "each element's outermost atom lies at a depth of 0.0 Å for Y and 0.5 Å for C", "note": "The lattice lengths are the unstrained crystal's, and the bare levels the strained film's.", "bare_work_function_eV": 2.93}, "fit": "1 cell of Y₂C₃(100) on 2 of BaCu₂O₂(001), with [001] along [110], in 64.8 Å² and 140 atoms; the film is strained by −2.1% and −2.1% in the plane and +1.9% along its normal", "values": {"electron_barrier_eV": 0.2, "hole_barrier_eV": 2.38, "work_of_separation_J_per_m2": 2.32, "shortest_distance_across_A": 1.97, "interface_dipole_eV": 1.11}, "standard_errors": {"electron_barrier_eV": 0.2, "hole_barrier_eV": 0.2, "interface_dipole_eV": 0.2}, "definitions": {"electron_barrier_eV": "The substrate's conduction edge less the Fermi level.", "hole_barrier_eV": "The Fermi level less the substrate's valence edge.", "work_of_separation_J_per_m2": "The energy to part the interface into two relaxed slabs, with the film still strained.", "shortest_distance_across_A": "The shortest distance between an atom of the substrate and one of the film.", "interface_dipole_eV": "How far joining raises the film's levels against the substrate's, from where a common vacuum level puts them.", "standard_errors": "Rough allowances for tied endings, a field in a slab, charge in r²SCAN's bands or a semimetal's gap on the k-mesh. They aren't statistical, and leave out the method's own error."}, "search": ["the learned potential PET-MAD, with D3's dispersion, relaxed 96 placings of 3 pairs of endings, and has a work of separation of 2.47 J/m² for this one", "BaCu₂O₂ ends, before relaxing and in one cell of its face, in Cu, BaO₂ at 1.3 Å, Cu₂ at 2.5 Å (the cut goes through a plane of Cu₂, and leaves it partly filled, with Cu)", "Y₂C₃ ends, before relaxing and in one cell of its face, in Y₂C, Y₂C at 1.3 Å, C₄ at 1.7 Å, Y₂C at 2.1 Å"], "other_endings": ["in the same DFT with Y₂C₃ ending in C₂, Y₂C at 0.4 Å, Y₂C at 1.7 Å, C₄ at 2.1 Å, which ranks 0.60 J/m² behind: electron barrier 0.51 eV, hole barrier 2.07 eV, dipole +1.22 eV and work of separation 1.73 J/m², with a bare work function of 3.35 eV for Y₂C₃ and C–Cu nearest across (its joined cell's furthest atom, of Y, moved 1.07 Å; less sure, for a rearranged bare slab)", "in the same DFT with Y₂C₃ ending in C₄, Y₂C at 0.4 Å, Y₂C at 1.7 Å, C₄ at 2.1 Å, which ranks 0.84 J/m² behind: electron barrier 0.89 eV, hole barrier 1.69 eV, dipole +1.32 eV and work of separation 1.54 J/m², with a bare work function of 3.82 eV for Y₂C₃ and C–Cu nearest across (its joined cell's furthest atom, of Cu, moved 1.01 Å; less sure, for a rearranged bare slab)"], "bonding": "shortest distance across 1.97 Å (C–Cu, the film's atom first); contacts within 1.17 times their covalent radii and 0.7 Å of both atoms' shortest: C–Cu 1.5 per nm² at 1.97 Å, Y–O 10.8 per nm² at 2.28–2.81 Å, Y–Cu 4.6 per nm² at 2.70–3.40 Å, C–Ba 4.6 per nm² at 2.90–3.29 Å, Y–Ba 1.5 per nm² at 3.52 Å", "structure": {"cell_A": [[5.693, 5.693, 0.0], [-5.693, 5.693, 0.0], [0.0, 0.0, 44.8]], "symbols": "Cu O Ba O Cu Cu O Ba O Cu Cu O Ba O Cu Cu O Ba O Cu Cu O Ba O Cu Cu O Ba O Cu Cu O Ba O Cu Cu O Ba O Cu Cu O Ba O Cu Cu O Ba O Cu Cu O Ba O Cu Cu O Ba O Cu Cu O Ba O Cu Cu O Ba O Cu Cu O Ba O Cu Cu O Ba O Cu C C C C C Y Y Y Y C C C C C C Y Y Y Y C C C C C C Y Y Y Y C C C C C C Y Y Y Y C C C C C C Y Y Y Y C C C C C C Y Y Y Y C", "substrate_atoms": 80, "positions_from_the_learned_potential_A": [[-0.01, 1.82, 6.71], [5.66, 5.71, 6.68], [-2.85, 5.62, 6.65], [2.84, 2.89, 7.06], [-1.5, 8.59, 8.26], [1.48, 2.89, 8.25], [-0.01, 2.95, 9.32], [-0.01, 0.01, 9.29], [2.84, 5.7, 9.36], [2.84, 4.25, 10.51], [-2.85, 7.14, 10.52], [2.85, 2.85, 11.72], [0.0, 2.85, 11.83], [5.69, 5.69, 11.93], [-4.27, 5.69, 13.08], [-1.42, 5.69, 13.08], [-2.85, 5.69, 14.23], [2.85, 2.85, 14.33], [-0.0, 8.54, 14.44], [0.0, 1.42, 15.59], [-0.0, 4.27, 15.59], [0.0, 0.0, 16.74], [-2.85, 5.69, 16.84], [2.85, 2.85, 16.94], [-1.42, 8.54, 18.09], [1.42, 2.85, 18.09], [0.0, 2.85, 19.24], [0.0, 0.0, 19.35], [2.85, 5.69, 19.45], [2.85, 4.24, 20.54], [-2.82, 7.08, 20.62], [-2.83, 8.54, 21.71], [-0.2, 2.87, 21.83], [0.12, 0.13, 21.98], [-4.26, 5.65, 23.26], [-1.92, 5.62, 22.54], [-2.77, 5.59, 24.4], [2.7, 2.85, 24.19], [-0.63, 8.45, 24.71], [-0.2, 2.78, 25.35], [-0.01, 7.51, 6.71], [-0.04, 5.71, 6.68], [2.85, 5.62, 6.65], [-2.85, 2.89, 7.06], [-1.5, 2.9, 8.26], [1.48, 8.59, 8.25], [-0.01, 8.65, 9.32], [-0.01, 5.7, 9.29], [-2.85, 5.7, 9.36], [-2.85, 4.25, 10.51], [2.85, 7.14, 10.52], [-2.85, 2.85, 11.72], [0.0, 8.54, 11.83], [-0.0, 5.69, 11.93], [1.42, 5.69, 13.08], [4.27, 5.69, 13.08], [2.85, 5.69, 14.23], [2.85, 8.54, 14.33], [-0.0, 2.85, 14.44], [0.0, 7.12, 15.59], [-0.0, 9.96, 15.59], [0.0, 5.69, 16.74], [2.85, 5.69, 16.84], [2.85, 8.54, 16.94], [-1.42, 2.85, 18.09], [1.42, 8.54, 18.09], [0.0, 8.54, 19.24], [0.0, 5.69, 19.35], [-2.85, 5.69, 19.45], [-2.84, 4.27, 20.57], [2.83, 7.13, 20.55], [2.84, 8.54, 21.7], [0.15, 8.53, 21.9], [-0.04, 5.76, 22.06], [1.87, 5.65, 22.33], [4.3, 5.69, 23.0], [2.8, 5.52, 24.08], [0.15, 6.02, 24.79], [1.71, 7.6, 26.15], [-0.1, 10.27, 24.8], [1.17, 1.87, 37.81], [0.46, 8.2, 37.81], [-3.95, 6.49, 38.15], [-0.11, 9.27, 38.15], [-2.04, 2.18, 37.7], [5.05, 5.86, 37.56], [-3.42, 4.21, 37.55], [0.06, 3.54, 36.39], [1.57, 6.52, 36.39], [-2.02, 2.17, 36.4], [3.4, 4.85, 35.75], [-1.76, 5.2, 35.73], [2.39, 4.13, 36.14], [-0.75, 5.93, 36.13], [-4.87, 5.03, 35.61], [-0.63, 8.75, 35.53], [-3.43, 7.0, 35.53], [-2.87, 3.61, 34.27], [4.51, 6.46, 34.29], [-4.86, 5.05, 34.26], [1.0, 7.65, 34.19], [0.64, 2.42, 34.2], [1.96, 6.78, 33.86], [-0.33, 3.27, 33.85], [-2.03, 7.89, 33.51], [-0.6, 5.85, 33.43], [2.23, 4.22, 33.43], [-0.05, 9.33, 32.27], [-4.01, 6.44, 32.27], [-2.01, 7.86, 32.16], [-2.24, 4.75, 32.02], [3.87, 5.31, 32.06], [-3.19, 3.87, 31.74], [4.81, 6.19, 31.71], [0.84, 5.03, 31.43], [-0.63, 3.05, 31.32], [2.27, 7.03, 31.38], [2.8, 3.59, 30.12], [-1.2, 6.48, 30.17], [0.79, 5.03, 30.08], [1.06, 1.98, 29.46], [0.49, 8.15, 29.56], [-3.74, 6.72, 29.8], [-0.39, 9.15, 29.74], [-1.98, 2.25, 29.29], [5.08, 5.88, 29.12], [-3.44, 4.21, 29.28], [-0.01, 3.65, 28.15], [1.65, 6.6, 28.25], [-1.91, 2.12, 27.96], [3.2, 4.74, 27.75], [-1.77, 5.3, 27.86], [2.68, 3.59, 27.36], [-0.99, 6.29, 27.47], [-4.67, 4.84, 27.38], [-0.53, 8.67, 27.12], [-3.51, 6.98, 27.35], [-2.99, 3.89, 25.9], [3.78, 6.46, 25.91], [0.18, 11.14, 26.53]], "relaxed_positions_A": [[-0.01, 1.82, 6.71], [5.66, 5.71, 6.68], [-2.85, 5.62, 6.65], [2.84, 2.89, 7.06], [-1.5, 8.59, 8.26], [1.48, 2.89, 8.25], [-0.01, 2.95, 9.32], [-0.01, 0.01, 9.29], [2.84, 5.7, 9.36], [2.84, 4.25, 10.51], [-2.85, 7.14, 10.52], [2.85, 2.85, 11.72], [0.0, 2.85, 11.83], [5.69, 5.69, 11.93], [-4.27, 5.69, 13.08], [-1.42, 5.69, 13.08], [-2.85, 5.69, 14.23], [2.85, 2.85, 14.33], [0.0, 8.54, 14.44], [0.0, 1.42, 15.59], [0.0, 4.27, 15.59], [0.0, 0.0, 16.74], [-2.85, 5.69, 16.84], [2.85, 2.85, 16.94], [-1.42, 8.54, 18.09], [1.42, 2.85, 18.09], [0.0, 2.85, 19.24], [0.0, 0.0, 19.35], [2.85, 5.69, 19.45], [2.83, 4.25, 20.56], [-2.84, 7.09, 20.62], [-2.88, 8.54, 21.71], [-0.24, 2.84, 21.91], [0.12, 0.09, 21.94], [-4.24, 5.64, 23.21], [-1.87, 5.63, 22.56], [-2.73, 5.6, 24.32], [2.7, 2.83, 24.26], [-0.56, 8.5, 24.65], [-0.15, 2.79, 25.43], [-0.01, 7.51, 6.71], [-0.04, 5.71, 6.68], [2.85, 5.62, 6.65], [-2.85, 2.89, 7.06], [-1.5, 2.9, 8.26], [1.48, 8.59, 8.25], [-0.01, 8.65, 9.32], [-0.01, 5.7, 9.29], [-2.85, 5.7, 9.36], [-2.85, 4.25, 10.51], [2.85, 7.14, 10.52], [-2.85, 2.85, 11.72], [0.0, 8.54, 11.83], [0.0, 5.69, 11.93], [1.42, 5.69, 13.08], [4.27, 5.69, 13.08], [2.85, 5.69, 14.23], [2.85, 8.54, 14.33], [0.0, 2.85, 14.44], [0.0, 7.12, 15.59], [0.0, 9.96, 15.59], [0.0, 5.69, 16.74], [2.85, 5.69, 16.84], [2.85, 8.54, 16.94], [-1.42, 2.85, 18.09], [1.42, 8.54, 18.09], [0.0, 8.54, 19.24], [0.0, 5.69, 19.35], [-2.85, 5.69, 19.45], [-2.86, 4.28, 20.58], [2.81, 7.11, 20.58], [2.8, 8.54, 21.69], [0.12, 8.54, 21.97], [-0.04, 5.73, 22.0], [1.81, 5.63, 22.39], [4.3, 5.66, 22.98], [2.79, 5.49, 24.04], [0.11, 6.01, 24.89], [1.76, 7.55, 26.13], [-0.06, 10.28, 24.85], [1.18, 1.88, 37.79], [0.47, 8.21, 37.79], [-3.94, 6.5, 38.13], [-0.1, 9.28, 38.14], [-2.03, 2.2, 37.68], [5.06, 5.87, 37.54], [-3.41, 4.22, 37.53], [0.07, 3.56, 36.37], [1.58, 6.54, 36.37], [-2.01, 2.19, 36.38], [3.41, 4.87, 35.73], [-1.75, 5.22, 35.71], [2.4, 4.15, 36.12], [-0.74, 5.95, 36.11], [-4.86, 5.04, 35.59], [-0.62, 8.77, 35.51], [-3.42, 7.02, 35.51], [-2.86, 3.63, 34.26], [4.52, 6.47, 34.27], [-4.85, 5.07, 34.24], [1.01, 7.66, 34.17], [0.65, 2.43, 34.18], [1.97, 6.8, 33.84], [-0.32, 3.28, 33.83], [-2.02, 7.9, 33.5], [-0.59, 5.87, 33.41], [2.24, 4.24, 33.42], [-0.04, 9.35, 32.25], [-4.0, 6.46, 32.26], [-2.0, 7.88, 32.15], [-2.23, 4.76, 32.0], [3.88, 5.33, 32.04], [-3.18, 3.88, 31.72], [4.82, 6.21, 31.7], [0.84, 5.05, 31.38], [-0.59, 3.05, 31.36], [2.26, 7.05, 31.41], [2.79, 3.65, 30.15], [-1.11, 6.49, 30.13], [0.81, 5.04, 30.02], [1.13, 1.97, 29.67], [0.55, 8.16, 29.72], [-3.77, 6.58, 29.75], [-0.28, 9.21, 29.72], [-1.93, 2.27, 29.27], [5.1, 5.86, 29.16], [-3.39, 4.22, 29.33], [0.02, 3.61, 28.16], [1.7, 6.64, 28.22], [-1.9, 2.11, 27.95], [3.22, 4.8, 27.73], [-1.63, 5.27, 27.58], [2.67, 3.64, 27.39], [-1.04, 6.46, 27.52], [-4.6, 4.84, 27.37], [-0.54, 8.75, 27.2], [-3.5, 7.01, 27.4], [-2.95, 3.91, 25.87], [3.81, 6.46, 25.86], [0.23, 11.2, 26.57]], "largest_force_eV_per_A": 0.068}, "notes_on_the_results": {"warnings": ["BaCu₂O₂'s bare levels, and so the dipole, are those of its partly filled plane, and may be far from a real surface's. So may the line-up, where the crystals hardly bond.", "The Fermi level has reached r²SCAN's own conduction band, whose carriers hold it back, so the barriers are less sure. The edges are read just behind the relaxed atoms.", "The joined cell has rearranged, moving an atom of O in BaCu₂O₂ by 4.4 Å, and another search could end elsewhere.", "The crystals have begun to react or mix, and the values include that. These atoms have lost at least half of their shortest bonds to their own crystal, and are bonded to the other: 1 Cu of BaCu₂O₂ (from O to Y) and 1 O of BaCu₂O₂ (from Cu to Y).", "Alone, the slab of BaCu₂O₂ has rearranged, moving an atom of Cu by 1.2 Å, much as in the joined cell. Its bare levels are that slab's, and the work is measured against it."]}, "run_times": ["structure search with the learned potential PET-MAD and D3 (140 atoms): 657 s on 16 vCPUs (AMD EPYC).", "r²SCAN+rVV10 potentials and edges of a bulk crystal in our DFT code (10 atoms): 6 s on 16 vCPUs (AMD EPYC).", "HSE06 band edges of a bulk crystal in our DFT code (10 atoms): 7 s on 16 vCPUs (AMD EPYC).", "r²SCAN+rVV10 relaxation of a slab in our DFT code, 7 runs (60 to 140 atoms): 69 to 909 s each on 16 vCPUs (AMD EPYC, Intel Xeon).", "r²SCAN+rVV10 single point of a slab in our DFT code, 7 runs (60 to 140 atoms): 37 to 345 s each on 16 vCPUs (AMD EPYC, Intel Xeon)."]}